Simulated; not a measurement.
{"formula": "Ba7Al3N2", "space_group": "P2/m", "property": "magnetic ground state among collinear orders", "method": {"name": "r²SCAN", "program": "dft", "known_error": "On metals with no moment on V to Ni or in an f shell in our tests, it told rightly whether a magnet has a net moment or is an antiferromagnet in 4 of 7, gave moments to 7 of 18 that have no magnetic order, and made weak magnets' moments several times too large. Its competing phases and elements may have used any of our builds. Put on one zero, their energies agreed within 0.13 meV per atom in nine of ten, but about one magnetic run in fifty ended in another state."}, "notes": ["The moments are spins alone, and a site's is that within a sphere whose radius is about 0.4 of its atom's shortest bond.", "A label such as Al1 counts that element's sites, in the structure's order.", "r²SCAN can give a metal moments that are too large, or that the real one lacks, and can choose the wrong order."], "caution": "Some of these results are doubtful; see the notes after them.", "structure": {"cell": {"a": 5.257, "b": 5.646, "c": 14.014, "beta": 99.55}, "sites": [["Ba", "1a", 0, 0, 0], ["Ba", "2m", 0.1849, 0, 0.4], ["Ba", "2m", 0.4182, 0, 0.813], ["Ba", "2n", 0.0854, 0.5, 0.2215], ["Al", "1e", 0.5, 0.5, 0], ["Al", "2n", 0.3196, 0.5, 0.5641], ["N", "2m", 0.102, 0, 0.2208]], "relaxed_in": "r²SCAN", "starting_structure": "a guess, made by putting other elements into a structure that a learned potential had relaxed, and scaling its cell"}, "values": {"magnetic_order": "antiferromagnetic", "kind_of_order_is_decided_in_this_method": true, "net_moment_μB_per_formula_unit": 0.0, "site_moments_μB": {"Al1": [0.33, -0.33], "Al2": [0.11, -0.11]}, "list_of_orders": [{"order": "spins opposed in half of the Al2–Al2 pairs at 3.15 Å, all of the Al1–Al1 pairs at 5.26 Å and none at 5.64 Å", "energy_meV_per_magnetic_atom": -70}, {"order": "spins opposed in all of the Al2–Al2 pairs at 3.15 Å", "energy_meV_per_magnetic_atom": -36}, {"order": "spins opposed in half of the Al2–Al2 pairs at 3.15 Å, all of the Al1–Al1 pairs at 5.26 Å and all at 5.64 Å", "energy_meV_per_magnetic_atom": -24}, {"order": "parallel spins", "energy_meV_per_magnetic_atom": 0}]}, "ground_state": {"method": "r²SCAN", "program": "dft", "energy_above_hull_meV_per_atom": 260}, "notes_on_the_results": {"notes": ["By their coarse meshes of k-points, the list's energies can be several meV off.", "The crystal's relaxation began in space group Cmmm with 12 atoms in the primitive cell, and didn't keep that symmetry.", "Spins are opposed in all of the Al1–Al1 pairs at 5.26 Å and in none at 5.65 Å. The spins form alternating (1 0 −1) layers, 5.1 Å apart.", "This is the lowest state found from seven collinear starts. The list's distances and energies, per magnetic atom, are from rougher runs with fewer k-points, on the structure relaxed from parallel spins. The order that ends lowest has all of Al1–Al1 at 5.26 Å and none at 5.64 Å opposed. With the two compared states relaxed and with the full k-points, this state lies 98 meV per magnetic atom below parallel spins. The list leaves out further states, from −15.9 up. The atoms that count as magnetic here are 1/3 of the Al."]}}